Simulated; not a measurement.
{"series": "Paramagnetic pairs with Ba on a site of Hf in monoclinic HfO₂, at the charge -3", "what_changes": "its partner (a small v is a vacancy)", "about": "These values are gathered from the members' own records, and the series may have further members that aren't given here. A pair of members is compared in the methods that have both. The methods disagree on it if two put it in opposite orders, each by more than any stated margin, and it's otherwise too close to tell if one is within that margin. Signs are counted likewise. A percentage is null where the mean size is within the margin. Agreement between methods doesn't show that they're right.", "quantities": [{"quantity": "the principal hyperfine coupling of ¹⁷⁷Hf, for the shell and along the axis where it's largest in HSE06, in MHz", "methods_and_checks": ["These are calculated by DFT in VASP, in HSE06, a dielectric-dependent PBE0, r²SCAN and PBEsol, all at HSE06's static structure, with no spin–orbit coupling. Even in the hybrids, a small isotropic part can be off by tens of per cent or more for that reason, as each record's tests on radicals show. Each cell has one k-point. For the same spin density a coupling goes as 1/S. Against measured couplings, HSE06's median error in size was 7% for nuclei other than transition-metal guests' own, which passed our check, and 39% for those, which missed it: d³ and d⁵ ions were too small, and the d⁷ and d⁸ ions of Co, Ni and Cu too large."], "members": [{"member": "Ti_Hf, S = 1/2", "note": "the PAW file's error in its metal's a is large", "HSE06": 17.0, "DD-PBE0": 17.4, "r²SCAN": 17.8, "PBEsol": 21.5}, {"member": "v_O, S = 1/2", "note": "on site 2 of O's 2 kinds (3 Hf at a mean 2.08 Å in the crystal)", "HSE06": 153.0, "DD-PBE0": 152.0, "r²SCAN": 181.0}]}, {"quantity": "the principal hyperfine coupling of ¹⁷O, for the shell and along the axis where it's largest in HSE06, in MHz", "methods_and_checks": ["These are calculated by DFT in VASP, in HSE06, a dielectric-dependent PBE0, r²SCAN and PBEsol, all at HSE06's static structure, with no spin–orbit coupling. Even in the hybrids, a small isotropic part can be off by tens of per cent or more for that reason, as each record's tests on radicals show. Each cell has one k-point. For the same spin density a coupling goes as 1/S. Against measured couplings, HSE06's median error in size was 7% for nuclei other than transition-metal guests' own, which passed our check, and 39% for those, which missed it: d³ and d⁵ ions were too small, and the d⁷ and d⁸ ions of Co, Ni and Cu too large."], "members": [{"member": "Ti_Hf, S = 1/2", "note": "the PAW file's error in its metal's a is large", "HSE06": -7.3, "DD-PBE0": -7.45, "r²SCAN": -8.66, "PBEsol": -8.43}, {"member": "v_O, S = 1/2", "note": "on site 2 of O's 2 kinds (3 Hf at a mean 2.08 Å in the crystal)", "HSE06": -32.9, "DD-PBE0": -33.0, "r²SCAN": -37.0, "PBEsol": -29.6}], "agreement": {"margin": 1.0, "all methods": {"on_each_member's_sign": {"agree": 2, "disagree": 0}, "on_each_pair's_order": {"agree": 1, "disagree": 0}}, "DD-PBE0 against HSE06": {"on_each_member's_sign": {"agree": 2, "disagree": 0}, "on_each_pair's_order": {"agree": 1, "disagree": 0}, "mean_difference": -0.125, "mean_absolute_difference_as_percent_of_the_mean_size": 0.6, "mean_absolute_difference_in_changes_between_members_as_percent_of_their_mean_size": 0.2}, "r²SCAN against HSE06": {"on_each_member's_sign": {"agree": 2, "disagree": 0}, "on_each_pair's_order": {"agree": 1, "disagree": 0}, "mean_difference": -2.73, "mean_absolute_difference_as_percent_of_the_mean_size": 13.6, "mean_absolute_difference_in_changes_between_members_as_percent_of_their_mean_size": 10.7}, "PBEsol against HSE06": {"on_each_member's_sign": {"agree": 2, "disagree": 0}, "on_each_pair's_order": {"agree": 1, "disagree": 0}, "mean_difference": 1.08, "mean_absolute_difference_as_percent_of_the_mean_size": 11.0, "mean_absolute_difference_in_changes_between_members_as_percent_of_their_mean_size": 17.3}}}]}